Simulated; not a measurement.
{"formula": "Ba2TaAs3", "space_group": "Cmcm", "property": "plasma frequency and Fermi velocity", "method": {"name": "r²SCAN+rVV10", "program": "The DFT code and BoltzTraP2 26.3.1", "known_error": "In our tests on 28 metals, its plasma frequencies missed the measured ones by 13% in the median and were mostly too high, most of all in the magnets Fe and FeSn, at 1.7 and 2.6 times the measured."}, "notes": ["BoltzTraP2 interpolated the bands from 1853 irreducible k-points. The sums over the Fermi surface are at 300 K, without spin–orbit coupling. The plasma frequency is Drude's, unscreened. All electrons are taken to have one mean free path λ, which isn't calculated. Correlations that make electrons heavier are left out."], "structure": {"cell": {"a": 12.879, "b": 9.134, "c": 5.756}, "sites": [["Ba", "8g", 0.1458, 0.1691, 0.25], ["Ta", "4c", 0, 0.5843, 0.25], ["As", "4c", 0, 0.8534, 0.25], ["As", "8e", 0.3442, 0, 0]], "relaxed_in": "r²SCAN+rVV10", "starting_structure": "a guess, made by putting other elements into another crystal's structure, and relaxing or resizing it with learned potentials"}, "values": {"plasma_frequency_eV": 2.01, "rms_fermi_velocity_1e5_m_per_s": 3.72, "resistivity_times_mean_free_path_1e-16_ohm_m2": 52.8, "lowest_plasma_frequency_eV": 1.1, "highest_plasma_frequency_eV": 3.05, "resistivity_times_mean_free_path_along_best_axis_1e-16_ohm_m2": 29.5, "resistivity_times_mean_free_path_along_worst_axis_1e-16_ohm_m2": 104}, "ground_state": {"method": "r²SCAN+rVV10", "program": "dft", "energy_above_hull_meV_per_atom": 0, "magnetic_order": "none"}, "notes_on_the_results": {"notes": ["The plasma frequency is 3.05 eV along c, 1.27 along a and 1.10 along b, with a root mean square of 2.01. On their own k-mesh, these sums have 0.31 states per eV and atom at the Fermi level.", "The resistivity times λ is 29.5 × 10⁻¹⁶ Ω m² along c, 75.6 along a and 104 along b, with a harmonic mean of 52.8."]}, "run_times": {"this_property": ["r²SCAN+rVV10 single point with band energies, 9 runs (12 atoms, 175 k-points): from 13 s (bands at 45 k-points) to 93 s (bands at 1,853 k-points) on 16 vCPUs (AMD EPYC), summing to 5.0 min.", "BoltzTraP2, band interpolation and Boltzmann transport, 5 runs (12 atoms, 3 bands): from 2 s (45 irreducible k-points) to 18 s (1,853 irreducible k-points) on 4 vCPUs, summing to 28 s.", "Together these used 82 vCPU-minutes."]}}